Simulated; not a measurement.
{"property": "binding of a point defect to a dislocation", "host": "Mo", "host_structure": "bcc", "dislocation": "1/2⟨111⟩ 71° mixed dislocation", "burgers_vector": "1/2⟨111⟩, 2.71 Å long", "line": "⟨111⟩", "glide_plane": "{110}", "defect": "Cu in place of Mo", "series": ["Substitutes for Mo, and its vacancy, at the 1/2⟨111⟩ 71° mixed dislocation in Mo, by defect", "Cu in place of Mo at the dislocations of Mo, by dislocation", "Substitutional Cu at the 1/2⟨111⟩ 71° mixed dislocation in bcc elements, by host"], "definition": "The defect's energy in the perfect crystal less that at its best place found at the core, each over the same cell without it, so that a positive value means attraction. The defect is defined by the atoms added and removed, and may take any shape.", "cell": "A periodic cell of 609 atoms, 8.1 Å long along the line, has two straight dislocations of opposite sign. Each lies 22 Å from the nearest other, and the cell was strained to cancel its mean normal stresses across the line, which leaves shear stresses of up to 0.6 GPa. One dislocation takes the defect.", "method": "Plane-wave PAW DFT in our DFT code, at 0 K, with no vibrations or spin–orbit coupling. Every run has a cutoff of 330 eV (the middle of its fade, and below the program's default for many elements) and Gaussian smearing of 0.25 eV. PBEsol relaxed the structures, at its own lattice. The values in r²SCAN and RPBE are single points on those, scaled to each one's own volume. Each supercell's energy follows our DFT code's search for lower electronic states, magnetic ones included. The reference is a perfect supercell of 216 atoms with the same length along the line. Forces are under 0.02 eV/Å, with the atoms over 11 Å across the line from the defect held, on a 1×1×2 k-mesh that is shifted by a quarter step. Half-shifted meshes of 2×2×8 and 3×3×8 in the two cells, run from the same moments with no new search, change PBEsol's binding by +0.03 eV, which is added to each method's value. They also decide between places within 0.08 eV.", "search": "At the core the learned potential PET-MAD made 33 relaxations, from unlike sites and from random leaps. DFT relaxed 5 structures: the lowest of those and some sites picked for their strain or bonding. The perfect crystal was searched likewise, with 1 in DFT.", "known_errors": "This kind of calculation narrowly missed its check against measurements. r²SCAN gave 9 of 13 bindings within a factor of 1.5 (median error 18%), while H in Al, N in Fe, O in Ta and Ag in Al were 36 to 70% too weak. Differences between like cases had 13 of 16 signs right, but a median error of 53%, where 50% was allowed. That covers only the hosts Al, Fe, Ni, Cu, Ag, Ta and W. In a test with embedded-atom potentials, this cell bound a vacancy 9% more strongly in W and 9% more strongly in Fe than a cell over twice as wide. In 5 DFT repeats, a line at least half as long again changed the binding by 0.015 eV (3%) on average. In 11 random cases, a search twice as wide and from another seed changed none by over 0.03 eV (3%). On nine bindings in Al, Cu, Mo and W, eight of them in smaller cells, r²SCAN in VASP differed by 0.012 eV (2%) on average, and by at most 0.035 eV (9%). On 27 in Al, Nb and Ta it differed by 0.029 eV (4%) on average, and most for Fe, whose moments differed too: by 0.12 eV (14%) in Ta, and by 0.23 eV in Nb, where our DFT code found no binding. In 58 tests of r²SCAN, PBEsol and RPBE on small cells, these settings gave forces within 0.5% of those at 600 eV with the default cores.", "binding_energy_eV": {"PBEsol": 1.03, "r²SCAN": 1.1, "RPBE": 0.93}, "agreement": "All find attraction. They span 0.17 eV, or 17% of their mean size.", "by_place": {"about": "PBEsol's binding at each unlike place that it relaxed, on the relaxations' mesh, plus the finer meshes' change of the best place's binding. So the other rows can be 0.1 eV off.", "columns": ["x from the core's middle (Å)", "y", "the clean site's volume (% over the crystal's)", "nearest atoms", "binding (eV)"], "rows": [[-1.2, -0.6, -3.4, "12 Mo at 2.46–3.04 Å", 1.03], [1.2, -0.6, -3.1, "12 Mo at 2.46–3.05 Å", 0.99], [0.0, -2.8, -4.9, "14 Mo at 2.60–3.06 Å", 0.36], [-1.7, 1.9, 12.4, "10 Mo at 2.61–3.07 Å", 0.32], [-18.5, 0.2, 0.0, "14 Mo at 2.72–3.08 Å", 0.07, "between the dislocations"]]}, "structures_in_PBEsol": {"about": "Of the main states. Atoms are given in Å from the guest, with z along the line, and at the core y normal to {110}. The crystal's nearest neighbours are 2.71 Å apart. A Löwdin charge depends on its basis, and suits only a comparison of the two places.", "clean_core": {"atoms_unlike_the_crystal's_by_common_neighbour_analysis_in_2.71_ang_of_line": {"other": 4}}, "at_the_core": {"ang_from_the_core's_middle": 1.3, "side": "the extra half-plane's (compressed)", "clean_site's_Voronoi_volume_percent_over_the_crystal's": -3.4, "nearest_atoms": "12 Mo at 2.46–3.04 Å", "ang_off_its_site": 0.1, "host_atoms_that_moved_over_0.3_bonds": 0, "Lowdin_charge_e": 0.61, "moment_added_to_the_cell_muB": 0.0, "atoms": ["Cu 0.00 0.00 0.00", "Mo -2.31 0.24 -0.81", "Mo 2.29 0.14 0.91", "Mo 1.20 -2.18 -0.89", "Mo -1.25 -2.12 0.98", "Mo 0.01 0.05 -2.67", "Mo 0.04 0.09 2.70", "Mo -0.21 2.40 1.28", "Mo -0.25 2.36 -1.40", "Mo 2.26 0.10 -1.75", "Mo -2.27 0.21 1.87", "Mo -1.23 -2.10 -1.71", "Mo 1.18 -2.15 1.80", "Mo 2.84 2.48 -0.25", "Mo -3.07 2.54 0.25"]}, "in_the_perfect_crystal": {"nearest_atoms": "14 Mo at 2.72–3.08 Å", "ang_off_its_site": 0.0, "host_atoms_that_moved_over_0.3_bonds": 0, "Lowdin_charge_e": 0.59, "moment_added_to_the_cell_muB": 0.0, "atoms": ["Cu 0.00 0.00 0.00", "Mo -1.29 -2.22 0.91", "Mo -2.57 0.00 -0.91", "Mo 1.29 2.22 -0.91", "Mo 2.57 0.00 0.91", "Mo 0.00 0.00 -2.73", "Mo 0.00 0.00 2.73", "Mo 1.29 -2.23 -0.91", "Mo -1.29 2.23 0.91", "Mo 1.25 -2.17 1.78", "Mo -1.25 2.17 -1.78", "Mo -1.26 -2.17 -1.78", "Mo 1.26 2.18 1.78", "Mo -2.51 0.00 1.78", "Mo 2.51 0.00 -1.78"]}}, "run_times": ["PBEsol relaxation of the host alone in the dipole's cell, with a search for lower electronic states, in our DFT code (609 atoms): 175 s on one H200.", "a search of a defect's sites and shapes, with the learned potential PET-MAD, 2 runs (216 to 609 atoms): 95 to 98 s each on 16 vCPUs (AMD EPYC, Intel Xeon).", "PBEsol relaxation of the defect in the dipole's cell, with a search for lower electronic states, in our DFT code, 2 runs (609 atoms): 177 to 179 s each on one H200.", "PBEsol relaxation of the defect in the dipole's cell, with a search for lower electronic states, in our DFT code, 3 runs (609 atoms): 169 to 179 s each on one H100.", "PBEsol single point of the host alone in the dipole's cell, on a finer mesh, in our DFT code (609 atoms): 94 s on one H100.", "PBEsol single point of the defect in the dipole's cell, on a finer mesh, in our DFT code, 2 runs (609 atoms): 85 to 87 s each on one H200.", "r²SCAN single point of the defect in the dipole's cell, with a search for lower electronic states, in our DFT code (609 atoms): 269 s on one H200.", "r²SCAN single point of the host alone in the dipole's cell, with a search for lower electronic states, in our DFT code (609 atoms): 256 s on one H100.", "RPBE single point of the defect in the dipole's cell, with a search for lower electronic states, in our DFT code (609 atoms): 151 s on one H200.", "RPBE single point of the host alone in the dipole's cell, with a search for lower electronic states, in our DFT code (609 atoms): 140 s on one H200.", "PBEsol relaxation of the host alone in the perfect supercell, with a search for lower electronic states, in our DFT code (216 atoms): 694 s on 16 vCPUs (AMD EPYC).", "PBEsol relaxation of the defect in the perfect supercell, with a search for lower electronic states, in our DFT code (216 atoms): 951 s on 16 vCPUs (AMD EPYC).", "PBEsol single point of the host alone in the perfect supercell, on a finer mesh, in our DFT code (216 atoms): 24 s on one H100.", "PBEsol single point of the defect in the perfect supercell, on a finer mesh, in our DFT code (216 atoms): 26 s on one H200.", "r²SCAN single point of the defect in the perfect supercell, with a search for lower electronic states, in our DFT code (216 atoms): 1,265 s on 16 vCPUs (AMD EPYC).", "r²SCAN single point of the host alone in the perfect supercell, with a search for lower electronic states, in our DFT code (216 atoms): 1,395 s on 16 vCPUs (AMD EPYC).", "RPBE single point of the defect in the perfect supercell, with a search for lower electronic states, in our DFT code (216 atoms): 938 s on 16 vCPUs (AMD EPYC).", "RPBE single point of the host alone in the perfect supercell, with a search for lower electronic states, in our DFT code (216 atoms): 748 s on 16 vCPUs (AMD EPYC)."]}